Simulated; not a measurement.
{"material": "P6₃/mmc Ti₃Al(0001) on P-3m1 ZrSe₂(0001)", "family": "metals on semiconductors and insulators", "design": {"substrate": "ZrSe2", "film": "Ti3Al", "fit": 1}, "method": "One abrupt interface between two stoichiometric slabs in vacuum, at 0 K, with the film strained to the substrate. Indices are on the axes of each space group's standard setting. Each crystal was relaxed beforehand in r²SCAN+rVV10 in VASP. The learned potential PET-MAD ranked its faces and endings, and with D3 chose the arrangement, and but for magnetic metals and some other magnets set the film's thinning and inner displacements and each slab's far face, which DFT holds as they are. r²SCAN+rVV10 in our DFT code (PAW, 480 eV, dipole correction) relaxed up to 6 Å on each side of the interface, and the same atoms of each slab alone, for up to three pairs of endings. The values are those of the pair with the highest work of separation less the cost of its two cuts, which is the potential's less what the bare slabs gain in DFT. Band edges are those of the unstrained bulk crystals in HSE06, plus any spin–orbit shift from r²SCAN in VASP, lined up by the atoms' potentials in each slab's middle, and followed to the interface along any field there.", "check_against_measurements": {"summary": "The barriers were compared with published measurements on 249 pairs, whatever face was measured and with a pair's two barriers related by its measured gap, and were 0.45 eV off for electrons and 0.53 for holes (root mean square), with the largest misses on wide gaps. Their differences between two substrates under one metal beat predicting none, though for electrons only narrowly without the gaps of over 5 eV, but those between two metals on one substrate didn't: they were 0.44 eV off against 0.38, though 70% of those measured at 0.2 eV or more had the right sign. The works were compared with those of 62 pairs, mostly from liquid drops on ceramics or glass and then raised by 28% (the median by which the solid metals' calculated surface energies exceed their liquids' measured surface tensions), and were 0.76 J/m² too high on average, most of all on nitrides, SiC and diamond, and their differences were worse than predicting none (1.04 against 0.54 J/m²). The dipole is unchecked. Where two metals' barriers were calculated to differ by 0.65 eV or more, the measured difference was typically a third of that, so a ranking of metals is the calculation's, and may not hold in real contacts. The 25 electron barriers that were calculated at 0.6 eV or less, with 1.5 eV or more for holes, were 0.5 eV too low on average. About a fifth of the library was added after this comparison: most of its magnets, ordered alloys and semimetals, every crystal of over 24 atoms, and those with Pr, Nd or a noble gas. Eleven electron barriers with those metals, seven of them Cr's, were then 0.77 eV off, or 0.43 without Cr on BN, which was 2.2 eV too low. Three more were stopped unfinished.", "properties": {"electron barrier": {"bar": "missed, with an error in a change of substrate of 0.63 eV, against a bar of 0.40 and 1.31 for predicting no change", "least_change_taken_as_resolved": "0.65 eV"}, "hole barrier": {"bar": "missed, with an error in a change of substrate of 0.80 eV, against a bar of 0.40 and 1.71 for predicting no change", "least_change_taken_as_resolved": "0.8 eV"}}, "failed": {"a barrier's change between two metals on one substrate": "an error of 0.44 eV, against a bar of 0.40 and 0.38 for predicting no change", "work of separation": "an error in a change of 1.04 J/m², against a bar of 0.45 and 0.54 for predicting no change"}}, "known_limit": "Against measurements of liquid metals on crystals with a gap, this method's works of separation did worse than predicting no change. They are those of ideal, clean faces, and can be many times the measured ones, above all on diamond, SiC and nitrides.", "warnings": ["Nothing tests how far the two crystals would react in time, or whether this interface could be grown. Other faces, endings or oxygen contents can give very different values."], "caution": "Some of these results are doubtful; see the notes after them.", "substrate": {"formula": "ZrSe2", "space_group": "P-3m1", "lattice_lengths_A": [3.796, 3.796, 6.192], "face": "(0001)", "cells_in_the_ending": 1, "outer_planes_before_relaxing": "Se, Zr at 1.6 Å", "on_the_relaxed_bare_face": "each element's outermost atom lies at a depth of 0.0 Å for Se and 1.6 Å for Zr", "hse06_gap_eV": 0.85, "r2scan_rvv10_gap_without_spin_orbit_coupling_eV": 0.6, "spin_orbit_coupling_included": true, "bare_ionisation_energy_eV": 5.94, "bare_electron_affinity_eV": 5.1}, "film": {"formula": "Ti3Al", "space_group": "P6_3/mmc", "lattice_lengths_A": [5.74, 5.74, 4.624], "face": "(0001)", "cells_in_the_ending": 1, "outer_planes_before_relaxing": "Ti₃Al, Ti₃Al at 2.3 Å", "on_the_relaxed_bare_face": "each element's outermost atom lies at a depth of 0.0 Å for Al and 0.1 Å for Ti", "note": "The lattice lengths are the unstrained crystal's, and the bare levels the strained film's.", "bare_work_function_eV": 4.32}, "fit": "3 cells of Ti₃Al(0001) on 7 of ZrSe₂(0001), with [01-10] along [5-4-10], in 87.3 Å² and 144 atoms; the film is strained by +1.0% and +1.0% in the plane and −0.4% along its normal", "values": {"electron_barrier_eV": 0.12, "hole_barrier_eV": 0.72, "work_of_separation_J_per_m2": 1.8, "shortest_distance_across_A": 2.47, "interface_dipole_eV": -0.9}, "standard_errors": {"electron_barrier_eV": 0.2, "hole_barrier_eV": 0.2, "interface_dipole_eV": 0.2}, "definitions": {"electron_barrier_eV": "The substrate's conduction edge less the Fermi level.", "hole_barrier_eV": "The Fermi level less the substrate's valence edge.", "work_of_separation_J_per_m2": "The energy to part the interface into two relaxed slabs, with the film still strained.", "shortest_distance_across_A": "The shortest distance between an atom of the substrate and one of the film.", "interface_dipole_eV": "How far joining raises the film's levels against the substrate's, from where a common vacuum level puts them.", "standard_errors": "Rough allowances for tied endings, a field in a slab, charge in r²SCAN's bands or a semimetal's gap on the k-mesh. They aren't statistical, and leave out the method's own error."}, "search": ["the learned potential PET-MAD, with D3's dispersion, relaxed 32 placings, and has a work of separation of 2.05 J/m² for this one", "ZrSe₂ ends, before relaxing and in one cell of its face, in Se, Zr at 1.6 Å", "Ti₃Al ends, before relaxing and in one cell of its face, in Ti₃Al, Ti₃Al at 2.3 Å"], "other_endings": [], "bonding": "shortest distance across 2.47 Å (Ti–Se, the film's atom first); contacts within 1.17 times their covalent radii and 0.7 Å of both atoms' shortest: Ti–Se 20.6 per nm² at 2.47–2.99 Å, Al–Se 3.4 per nm² at 2.65–2.66 Å", "structure": {"cell_A": [[-1.898, 9.862, 0.0], [-7.592, -6.575, 0.0], [0.0, 0.0, 46.08]], "symbols": "Se Zr Se Se Zr Se Se Zr Se Se Zr Se Se Zr Se Se Zr Se Se Zr Se Se Zr Se Se Zr Se Se Zr Se Se Zr Se Se Zr Se Se Zr Se Se Zr Se Se Zr Se Se Zr Se Se Zr Se Se Zr Se Se Zr Se Se Zr Se Se Zr Se Se Zr Se Se Zr Se Se Zr Se Se Zr Se Se Zr Se Se Zr Se Se Zr Se Ti Ti Ti Al Ti Ti Ti Al Ti Ti Ti Al Ti Ti Ti Al Ti Ti Ti Al Ti Ti Ti Al Ti Ti Ti Al Ti Ti Ti Al Ti Ti Ti Al Ti Ti Ti Al Ti Ti Ti Al Ti Ti Ti Al Ti Ti Ti Al Ti Ti Ti Al Ti Ti Ti Al", "substrate_atoms": 84, "positions_from_the_learned_potential_A": [[-3.79, -2.19, 6.6], [-5.7, -3.3, 8.16], [-5.7, -1.09, 9.72], [-3.8, -2.19, 12.73], [-5.69, -3.29, 14.3], [-5.69, -1.1, 15.87], [-3.8, -2.19, 18.93], [-5.69, -3.29, 20.49], [-5.69, -1.1, 22.06], [-3.78, -2.0, 25.26], [-5.76, -3.37, 26.36], [-5.96, -1.45, 28.26], [-5.69, 1.1, 6.6], [-7.6, -0.01, 8.16], [-7.59, 2.19, 9.72], [-5.69, 1.1, 12.73], [-7.59, -0.0, 14.3], [-7.59, 2.19, 15.87], [-5.69, 1.1, 18.93], [-7.59, -0.0, 20.49], [-7.59, 2.19, 22.06], [-5.55, 0.97, 25.28], [-7.61, -0.0, 26.6], [-7.48, 2.33, 28.15], [-1.9, 1.1, 6.6], [-3.8, -0.01, 8.16], [-3.8, 2.19, 9.72], [-1.9, 1.1, 12.73], [-3.8, -0.0, 14.3], [-3.8, 2.19, 15.87], [-1.9, 1.1, 18.93], [-3.8, -0.0, 20.49], [-3.8, 2.19, 22.06], [-2.08, 1.02, 25.26], [-3.8, 0.0, 27.25], [-3.97, 2.6, 28.25], [-3.79, 4.38, 6.6], [-5.7, 3.28, 8.16], [-5.7, 5.48, 9.72], [-3.8, 4.38, 12.73], [-5.69, 3.29, 14.3], [-5.69, 5.48, 15.87], [-3.8, 4.38, 18.93], [-5.69, 3.29, 20.49], [-5.69, 5.48, 22.06], [-3.74, 4.43, 24.99], [-5.74, 3.37, 26.36], [-5.87, 5.52, 28.15], [-7.59, 4.38, 6.6], [-1.9, 9.85, 8.16], [-7.59, -4.38, 9.72], [-7.59, 4.38, 12.73], [0.0, 0.0, 14.3], [-7.59, -4.38, 15.87], [-7.59, 4.38, 18.93], [0.0, 0.0, 20.49], [-7.59, -4.38, 22.06], [-7.6, 4.38, 24.78], [-9.4, 3.27, 26.36], [-7.55, -4.55, 28.15], [-7.59, -2.19, 6.6], [-1.9, 3.28, 8.16], [-1.9, 5.48, 9.72], [-7.59, -2.19, 12.73], [-1.9, 3.29, 14.3], [-1.9, 5.48, 15.87], [-7.59, -2.19, 18.93], [-1.9, 3.29, 20.49], [-1.9, 5.48, 22.06], [-7.67, -2.16, 25.0], [-1.91, 3.29, 26.57], [-1.91, 5.48, 28.23], [-1.9, 7.67, 6.6], [-3.8, 6.57, 8.16], [-1.9, -1.09, 9.72], [-1.9, 7.67, 12.73], [-3.8, 6.57, 14.3], [-1.9, -1.1, 15.87], [-1.9, 7.67, 18.93], [-3.8, 6.57, 20.49], [-1.9, -1.1, 22.06], [-1.89, 7.59, 24.99], [-3.8, 6.58, 26.57], [-1.47, -1.15, 28.25], [-5.99, -3.94, 39.38], [-6.12, 3.87, 39.38], [-8.79, 3.36, 39.38], [-5.07, 6.58, 39.48], [-4.75, 4.96, 37.17], [-4.72, -2.74, 37.17], [-3.82, 7.66, 37.17], [-7.6, 4.39, 37.11], [-6.0, -3.86, 34.84], [-6.05, 3.85, 34.84], [-8.84, 3.32, 34.84], [-5.07, 6.58, 34.84], [-4.76, 4.9, 32.5], [-4.72, -2.78, 32.54], [-3.82, 7.61, 32.57], [-7.6, 4.39, 32.41], [-5.93, -3.81, 30.05], [-6.03, 3.76, 30.06], [-8.92, 3.35, 30.06], [-5.05, 6.59, 30.41], [-2.2, 7.02, 39.38], [-8.02, -1.61, 39.38], [-3.09, 4.45, 39.38], [-6.97, 1.1, 39.48], [-6.65, -0.52, 37.17], [-8.52, 1.64, 37.17], [-5.72, 2.18, 37.17], [-1.9, 5.48, 37.11], [-2.21, 7.1, 34.84], [-7.94, -1.63, 34.84], [-3.15, 4.41, 34.84], [-6.96, 1.1, 34.84], [-6.69, -0.48, 32.57], [-8.57, 1.68, 32.49], [-5.75, 2.2, 32.54], [-1.9, 5.48, 32.5], [-2.27, 7.1, 30.22], [-7.91, -1.57, 30.22], [-3.11, 4.35, 30.22], [-6.96, 1.08, 30.41], [-4.1, 1.54, 39.38], [-2.32, -0.51, 39.38], [-4.99, -1.03, 39.38], [-1.27, 2.19, 39.48], [-0.96, 0.58, 37.17], [-2.83, 2.74, 37.17], [-7.61, -3.3, 37.17], [-3.8, 0.01, 37.11], [-4.1, 1.62, 34.84], [-2.25, -0.54, 34.84], [-5.04, -1.07, 34.84], [-1.27, 2.2, 34.84], [-0.92, 0.6, 32.55], [-2.78, 2.75, 32.57], [-7.55, -3.27, 32.5], [-3.8, 0.01, 32.68], [-4.07, 1.51, 30.47], [-2.35, -0.52, 30.48], [-4.97, -0.99, 30.48], [-1.28, 2.21, 30.41]], "relaxed_positions_A": [[-3.79, -2.19, 6.6], [-5.7, -3.3, 8.16], [-5.7, -1.09, 9.72], [-3.8, -2.19, 12.73], [-5.69, -3.29, 14.3], [-5.69, -1.1, 15.87], [-3.8, -2.19, 18.93], [-5.69, -3.29, 20.49], [-5.69, -1.1, 22.06], [-3.71, -2.0, 25.34], [-5.69, -3.31, 26.34], [-5.94, -1.56, 28.32], [-5.69, 1.1, 6.6], [-7.6, -0.01, 8.16], [-7.59, 2.19, 9.72], [-5.69, 1.1, 12.73], [-7.59, 0.0, 14.3], [-7.59, 2.19, 15.87], [-5.69, 1.1, 18.93], [-7.59, 0.0, 20.49], [-7.59, 2.19, 22.06], [-5.57, 0.91, 25.38], [-7.62, -0.05, 26.82], [-7.5, 2.39, 28.17], [-1.9, 1.1, 6.6], [-3.8, -0.01, 8.16], [-3.8, 2.19, 9.72], [-1.9, 1.1, 12.73], [-3.8, 0.0, 14.3], [-3.8, 2.19, 15.87], [-1.9, 1.1, 18.93], [-3.8, 0.0, 20.49], [-3.8, 2.19, 22.06], [-2.14, 1.06, 25.36], [-3.82, 0.0, 27.48], [-4.06, 2.63, 28.3], [-3.79, 4.38, 6.6], [-5.7, 3.28, 8.16], [-5.7, 5.48, 9.72], [-3.8, 4.38, 12.73], [-5.69, 3.29, 14.3], [-5.69, 5.48, 15.87], [-3.8, 4.38, 18.93], [-5.69, 3.29, 20.49], [-5.69, 5.48, 22.06], [-3.74, 4.46, 25.08], [-5.73, 3.29, 26.34], [-5.89, 5.49, 28.17], [-7.59, 4.38, 6.6], [-1.9, 9.85, 8.16], [-7.59, -4.38, 9.72], [-7.59, 4.38, 12.73], [0.0, 0.0, 14.3], [-7.59, -4.38, 15.87], [-7.59, 4.38, 18.93], [0.0, 0.0, 20.49], [-7.59, -4.38, 22.06], [-7.6, 4.38, 24.8], [-9.48, 3.32, 26.33], [-7.51, -4.57, 28.17], [-7.59, -2.19, 6.6], [-1.9, 3.28, 8.16], [-1.9, 5.48, 9.72], [-7.59, -2.19, 12.73], [-1.9, 3.29, 14.3], [-1.9, 5.48, 15.87], [-7.59, -2.19, 18.93], [-1.9, 3.29, 20.49], [-1.9, 5.48, 22.06], [-7.7, -2.17, 25.11], [-1.94, 3.34, 26.75], [-1.93, 5.47, 28.33], [-1.9, 7.67, 6.6], [-3.8, 6.57, 8.16], [-1.9, -1.09, 9.72], [-1.9, 7.67, 12.73], [-3.8, 6.57, 14.3], [-1.9, -1.1, 15.87], [-1.9, 7.67, 18.93], [-3.8, 6.57, 20.49], [-1.9, -1.1, 22.06], [-1.84, 7.57, 25.1], [-3.72, 6.58, 26.72], [-1.41, -1.1, 28.3], [-5.99, -3.94, 39.41], [-6.12, 3.87, 39.41], [-8.78, 3.36, 39.41], [-5.07, 6.58, 39.52], [-4.75, 4.96, 37.2], [-4.72, -2.74, 37.2], [-3.81, 7.66, 37.2], [-7.59, 4.39, 37.14], [-6.0, -3.86, 34.87], [-6.04, 3.85, 34.87], [-8.84, 3.32, 34.87], [-5.06, 6.58, 34.87], [-4.75, 4.91, 32.51], [-4.73, -2.77, 32.56], [-3.8, 7.63, 32.59], [-7.59, 4.39, 32.48], [-5.95, -3.84, 30.14], [-6.07, 3.79, 30.14], [-8.87, 3.36, 30.15], [-5.05, 6.62, 30.42], [-2.2, 7.02, 39.41], [-8.01, -1.61, 39.41], [-3.09, 4.45, 39.41], [-6.96, 1.1, 39.52], [-6.65, -0.51, 37.2], [-8.52, 1.64, 37.2], [-5.71, 2.18, 37.2], [-1.9, 5.49, 37.14], [-2.2, 7.1, 34.87], [-7.94, -1.63, 34.87], [-3.14, 4.41, 34.87], [-6.96, 1.1, 34.87], [-6.68, -0.51, 32.59], [-8.56, 1.67, 32.51], [-5.74, 2.2, 32.55], [-1.9, 5.49, 32.55], [-2.24, 7.1, 30.26], [-7.91, -1.6, 30.25], [-3.13, 4.36, 30.28], [-6.94, 1.06, 30.4], [-4.09, 1.54, 39.41], [-2.32, -0.51, 39.41], [-4.99, -1.03, 39.41], [-1.27, 2.19, 39.52], [-0.96, 0.58, 37.2], [-2.82, 2.74, 37.2], [-7.61, -3.3, 37.2], [-3.8, 0.01, 37.14], [-4.1, 1.62, 34.87], [-2.25, -0.53, 34.87], [-5.04, -1.07, 34.87], [-1.27, 2.2, 34.87], [-0.92, 0.59, 32.56], [-2.81, 2.76, 32.6], [-7.56, -3.27, 32.51], [-3.8, 0.01, 32.72], [-4.07, 1.51, 30.51], [-2.35, -0.51, 30.51], [-4.96, -0.98, 30.51], [-1.31, 2.19, 30.42]], "largest_force_eV_per_A": 0.071}, "notes_on_the_results": {"warnings": ["The Fermi level has reached r²SCAN's own conduction band, whose carriers hold it back, so the barriers are less sure. The edges are read just behind the relaxed atoms."]}, "run_times": ["structure search with the learned potential PET-MAD and D3 (144 atoms): 152 s on 16 vCPUs (AMD EPYC).", "r²SCAN+rVV10 potentials and edges of a bulk crystal in our DFT code (3 atoms): 6 s on 16 vCPUs (AMD EPYC).", "HSE06 band edges of a bulk crystal in our DFT code (3 atoms): 7 s on 16 vCPUs (AMD EPYC).", "r²SCAN+rVV10 relaxation of a slab in our DFT code, 3 runs (60 to 144 atoms): 132 to 1,240 s each on 16 vCPUs (Intel Xeon).", "r²SCAN+rVV10 single point of a slab in our DFT code, 3 runs (60 to 144 atoms): 160 to 865 s each on 16 vCPUs (Intel Xeon)."]}